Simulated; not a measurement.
{"material": "P-4m2 InGaAs₂(100) [zincblende (110)] on P6₃/mmc InGaO₃(11-20)", "family": "junctions of semiconductors and insulators", "design": {"substrate": "InGaO3", "film": "InGaAs2", "fit": 1}, "method": "One abrupt interface between two stoichiometric slabs in vacuum, at 0 K, with the film strained to the substrate. Indices are on the axes of each space group's standard setting. Each crystal was relaxed beforehand in r²SCAN+rVV10 in VASP. The learned potential PET-MAD ranked its faces and endings, and with D3 chose the arrangement, and but for magnetic metals and some other magnets set the film's thinning and inner displacements and each slab's far face, which DFT holds as they are. r²SCAN+rVV10 in our DFT code (PAW, 480 eV, dipole correction) relaxed up to 6 Å on each side of the interface, and the same atoms of each slab alone, for up to three pairs of endings. The values are those of the pair with the highest work of separation less the cost of its two cuts, which is the potential's less what the bare slabs gain in DFT. Band edges are those of the unstrained bulk crystals in HSE06, plus any spin–orbit shift from r²SCAN in VASP, lined up by the atoms' potentials in each slab's middle, and followed to the interface along any field there.", "check_against_measurements": {"summary": "The valence offsets were compared with published measurements on 103 pairs, whatever face was measured, and the conduction offsets on 40, many of them derived from measured gaps. They were 0.91 and 0.93 eV off (root mean square). Half of the valence offsets were within 0.38 eV, but 19 missed by over 1 eV, and the worst by 3.9 eV. Sorted afterwards, those with a face that is said to be made neutral by a partly filled plane, or with a warning of a field, did no better than predicting no change, and those with a gap of over 6 eV were about 1.2 eV off. The work and the dipole are unchecked. About a fifth of the library was added after this comparison: most of its magnets, ordered alloys and semimetals, every crystal of over 24 atoms, and those with Pr, Nd or a noble gas.", "properties": {"valence offset": {"bar": "missed, with a mean error in a change of 0.92 eV, against a bar of 0.35 and 1.76 for predicting no change", "least_change_taken_as_resolved": "0.95 eV"}, "conduction offset": {"bar": "missed, with a mean error in a change of 0.70 eV, against a bar of 0.35 and 1.42 for predicting no change", "least_change_taken_as_resolved": "0.95 eV"}}}, "warnings": ["Under this face, InGaAs₂'s ordered cell has planes with unlike shares of In and Ga, where a random alloy's are alike. So its bare levels and the values belong to this ordering and ending, and needn't be the alloy's.", "InGaAs₂ is a small ordered cell, which stands for a crystal whose mixed atoms are usually disordered. Its gap and band edges may differ from a random one's by a few tenths of an eV.", "Nothing tests how far the two crystals would react in time, or whether this interface could be grown. Other faces, endings or oxygen contents can give very different values."], "caution": "Some of these results are doubtful; see the notes after them.", "substrate": {"formula": "InGaO3", "space_group": "P6_3/mmc", "lattice_lengths_A": [3.322, 3.322, 12.027], "face": "(11-20)", "cells_in_the_ending": 1, "outer_planes_before_relaxing": "In₂Ga₂O₆, In₂Ga₂O₆ at 1.7 Å", "on_the_relaxed_bare_face": "each element's outermost atom lies at a depth of 0.0 Å for O, 0.2 Å for In and 0.3 Å for Ga", "hse06_gap_eV": 3.3, "r2scan_rvv10_gap_without_spin_orbit_coupling_eV": 2.19, "spin_orbit_coupling_included": true, "bare_ionisation_energy_eV": 7.21, "bare_electron_affinity_eV": 3.92}, "film": {"formula": "InGaAs2", "space_group": "P-4m2", "lattice_lengths_A": [4.129, 4.129, 5.929], "face": "(100)", "cells_in_the_ending": 1, "outer_planes_before_relaxing": "InAs, GaAs at 2.1 Å", "on_the_relaxed_bare_face": "each element's outermost atom lies at a depth of 0.0 Å for As, 0.6 Å for In and 2.3 Å for Ga", "note": "The lattice lengths are the unstrained crystal's, and the bare levels the strained film's.", "hse06_gap_eV": 0.56, "r2scan_rvv10_gap_without_spin_orbit_coupling_eV": 0.33, "spin_orbit_coupling_included": true, "bare_ionisation_energy_eV": 4.86, "bare_electron_affinity_eV": 4.3}, "fit": "3 cells of InGaAs₂(100) on 1 of InGaO₃(11-20), with [001] along [1-100], in 69.2 Å² and 182 atoms; the film is strained by −2.9% and −3.0% in the plane and +2.2% along its normal", "values": {"valence_offset_eV": 3.07, "conduction_offset_eV": 0.33, "work_of_separation_J_per_m2": 1.08, "shortest_distance_across_A": 2.12, "interface_dipole_eV": 0.72, "alignment": "staggered (type II), with the lower conduction edge in InGaO₃ and the higher valence edge in InGaAs₂"}, "standard_errors": {"valence_offset_eV": 0.2, "conduction_offset_eV": 0.2, "interface_dipole_eV": 0.2}, "definitions": {"valence_offset_eV": "The film's valence edge less the substrate's.", "conduction_offset_eV": "The film's conduction edge less the substrate's.", "work_of_separation_J_per_m2": "The energy to part the interface into two relaxed slabs, with the film still strained.", "shortest_distance_across_A": "The shortest distance between an atom of the substrate and one of the film.", "interface_dipole_eV": "How far joining raises the film's levels against the substrate's, from where a common vacuum level puts them.", "standard_errors": "Rough allowances for tied endings, a field in a slab, charge in r²SCAN's bands or a semimetal's gap on the k-mesh. They aren't statistical, and leave out the method's own error."}, "search": ["the learned potential PET-MAD, with D3's dispersion, relaxed 32 placings of 2 pairs of endings, and has a work of separation of 1.05 J/m² for this one", "InGaO₃ ends, before relaxing and in one cell of its face, in In₂Ga₂O₆, In₂Ga₂O₆ at 1.7 Å", "InGaAs₂ ends, before relaxing and in one cell of its face, in InAs, GaAs at 2.1 Å", "InGaAs₂'s indices are on its ordered cell's axes, and its (100) is the (110) face of its parent zincblende"], "other_endings": ["in the same DFT with InGaAs₂ ending in GaAs, InAs at 2.1 Å, which ranks 0.17 J/m² behind: valence offset +2.72 eV, conduction offset −0.01 eV, dipole +0.63 eV and work of separation 0.91 J/m², with a bare ionisation energy of 5.12 eV for InGaAs₂ and Ga–O nearest across (its joined cell's furthest atom, of O, moved 1.63 Å; less sure, for a rearranged joined cell and the start of a reaction or of mixing)"], "bonding": "shortest distance across 2.12 Å (In–O, the film's atom first); contacts within 1.17 times their covalent radii and 0.7 Å of both atoms' shortest: In–O 5.8 per nm² at 2.12–2.27 Å, As–In 2.9 per nm² at 2.56–2.65 Å", "structure": {"cell_A": [[5.753, 0.0, 0.0], [0.0, 12.027, 0.0], [0.0, 0.0, 56.0]], "symbols": "In In Ga Ga O O O O O O In In Ga Ga O O O O O O In In Ga Ga O O O O O O In In Ga Ga O O O O O O In In Ga Ga O O O O O O In In Ga Ga O O O O O O In In Ga Ga O O O O O O In In Ga Ga O O O O O O In In Ga Ga O O O O O O In In Ga Ga O O O O O O In In Ga Ga O O O O O O Ga As In As Ga As In As Ga As In As Ga As In As Ga As In As Ga As In As Ga As In As Ga As In As Ga As In As Ga As In As Ga As In As Ga As In As Ga As In As Ga As In As Ga As In As Ga As In As Ga As In As Ga As In As", "substrate_atoms": 110, "positions_from_the_learned_potential_A": [[5.73, 11.67, 6.9], [0.03, 5.65, 6.91], [4.19, 2.96, 6.98], [1.57, 8.97, 6.98], [0.24, 3.33, 6.81], [5.51, 9.35, 6.81], [4.14, 1.07, 6.75], [1.91, 10.85, 6.7], [1.61, 7.08, 6.75], [3.85, 4.84, 6.7], [2.87, 0.06, 8.32], [2.88, 6.08, 8.32], [1.09, 2.98, 8.44], [4.67, 9.0, 8.44], [2.98, 2.9, 8.45], [2.77, 8.91, 8.45], [0.97, 1.01, 8.34], [4.65, 10.97, 8.61], [4.79, 7.02, 8.34], [1.11, 4.96, 8.61], [5.74, 0.05, 10.12], [0.01, 6.07, 10.12], [3.88, 3.02, 10.13], [1.87, 9.03, 10.13], [0.05, 2.94, 10.07], [5.7, 8.95, 10.07], [3.82, 1.06, 10.12], [1.88, 10.99, 10.07], [1.93, 7.07, 10.12], [3.88, 4.97, 10.07], [2.88, 0.0, 11.75], [2.88, 6.01, 11.75], [0.96, 3.01, 11.75], [4.79, 9.02, 11.75], [2.88, 3.01, 11.75], [2.88, 9.02, 11.75], [0.96, 1.05, 11.75], [4.79, 10.98, 11.75], [4.79, 7.07, 11.75], [0.96, 4.96, 11.75], [5.75, 0.0, 13.41], [5.75, 6.01, 13.41], [3.84, 3.01, 13.41], [1.92, 9.02, 13.41], [5.75, 3.01, 13.41], [5.75, 9.02, 13.41], [3.84, 1.05, 13.41], [1.92, 10.98, 13.41], [1.92, 7.07, 13.41], [3.84, 4.96, 13.41], [2.88, 0.0, 15.07], [2.88, 6.01, 15.07], [0.96, 3.01, 15.07], [4.79, 9.02, 15.07], [2.88, 3.01, 15.07], [2.88, 9.02, 15.07], [0.96, 1.05, 15.07], [4.79, 10.98, 15.07], [4.79, 7.07, 15.07], [0.96, 4.96, 15.07], [5.75, 0.0, 16.73], [5.75, 6.01, 16.73], [3.84, 3.01, 16.73], [1.92, 9.02, 16.73], [5.75, 3.01, 16.73], [5.75, 9.02, 16.73], [3.84, 1.05, 16.73], [1.92, 10.98, 16.73], [1.92, 7.07, 16.73], [3.84, 4.96, 16.73], [2.88, 0.0, 18.4], [2.88, 6.01, 18.4], [0.96, 3.01, 18.4], [4.79, 9.02, 18.4], [2.88, 3.01, 18.4], [2.88, 9.02, 18.4], [0.96, 1.05, 18.4], [4.79, 10.98, 18.4], [4.79, 7.07, 18.4], [0.96, 4.96, 18.4], [5.74, 11.95, 20.1], [0.02, 5.96, 20.08], [3.87, 3.04, 19.96], [1.93, 9.04, 20.03], [0.0, 3.1, 20.02], [5.74, 9.07, 20.06], [3.92, 1.07, 19.97], [1.93, 10.98, 20.11], [1.88, 7.06, 20.11], [3.83, 5.01, 20.11], [2.83, 0.36, 21.68], [2.89, 6.02, 21.81], [0.97, 2.94, 21.63], [4.86, 8.89, 21.68], [2.9, 2.88, 21.55], [2.99, 8.88, 21.63], [0.93, 1.03, 21.63], [4.48, 11.17, 21.93], [4.9, 6.98, 21.94], [1.01, 4.92, 21.78], [4.9, 10.96, 23.96], [5.71, 5.65, 23.5], [3.89, 3.04, 23.18], [2.04, 8.86, 23.24], [5.73, 2.88, 23.22], [0.34, 9.47, 22.94], [3.03, 1.55, 23.83], [3.01, 10.02, 24.29], [2.01, 7.04, 23.6], [3.72, 4.85, 23.42], [4.52, 4.42, 48.49], [3.42, 2.42, 49.3], [2.09, 2.42, 47.0], [0.46, 4.42, 46.77], [4.89, 4.43, 44.7], [3.52, 2.42, 44.78], [2.05, 2.42, 42.63], [0.45, 4.42, 42.63], [4.92, 4.44, 40.52], [3.55, 2.44, 40.52], [2.05, 2.42, 38.41], [0.45, 4.42, 38.41], [4.92, 4.44, 36.3], [3.55, 2.44, 36.3], [2.05, 2.42, 34.19], [0.45, 4.42, 34.19], [4.92, 4.44, 32.08], [3.55, 2.44, 32.08], [2.17, 2.48, 29.84], [0.42, 4.39, 29.94], [4.9, 4.33, 27.79], [3.36, 2.45, 27.52], [1.34, 2.25, 24.86], [0.69, 4.56, 25.82], [4.52, 8.43, 48.49], [3.42, 6.42, 49.3], [2.09, 6.43, 47.0], [0.46, 8.43, 46.77], [4.89, 8.43, 44.7], [3.52, 6.43, 44.78], [2.05, 6.43, 42.63], [0.45, 8.43, 42.63], [4.92, 8.45, 40.52], [3.55, 6.45, 40.52], [2.05, 6.43, 38.41], [0.45, 8.43, 38.41], [4.92, 8.45, 36.3], [3.55, 6.45, 36.3], [2.05, 6.43, 34.19], [0.45, 8.43, 34.19], [4.92, 8.45, 32.08], [3.55, 6.45, 32.08], [2.08, 6.35, 29.92], [0.55, 8.41, 30.12], [5.06, 8.42, 28.07], [3.68, 6.45, 27.87], [2.15, 6.68, 25.79], [0.19, 8.41, 25.86], [4.52, 0.41, 48.49], [3.42, 10.43, 49.3], [2.09, 10.44, 47.0], [0.46, 0.41, 46.77], [4.89, 0.42, 44.7], [3.52, 10.44, 44.78], [2.05, 10.43, 42.63], [0.45, 0.41, 42.63], [4.92, 0.43, 40.52], [3.55, 10.46, 40.52], [2.05, 10.43, 38.41], [0.45, 0.41, 38.41], [4.92, 0.43, 36.3], [3.55, 10.46, 36.3], [2.05, 10.43, 34.19], [0.45, 0.41, 34.19], [4.92, 0.43, 32.08], [3.55, 10.46, 32.08], [1.99, 10.51, 30.03], [0.45, 0.52, 29.98], [4.77, 0.55, 27.97], [3.65, 10.42, 28.07], [2.0, 10.24, 26.15], [0.3, 0.18, 25.88]], "relaxed_positions_A": [[5.73, 11.67, 6.9], [0.03, 5.65, 6.91], [4.19, 2.96, 6.98], [1.57, 8.97, 6.98], [0.24, 3.33, 6.81], [5.51, 9.35, 6.81], [4.14, 1.07, 6.75], [1.91, 10.85, 6.7], [1.61, 7.08, 6.75], [3.85, 4.84, 6.7], [2.87, 0.06, 8.32], [2.88, 6.08, 8.32], [1.09, 2.98, 8.44], [4.67, 9.0, 8.44], [2.98, 2.9, 8.45], [2.77, 8.91, 8.45], [0.97, 1.01, 8.34], [4.65, 10.97, 8.61], [4.79, 7.02, 8.34], [1.11, 4.96, 8.61], [5.74, 0.05, 10.12], [0.01, 6.07, 10.12], [3.88, 3.02, 10.13], [1.87, 9.03, 10.13], [0.05, 2.94, 10.07], [5.7, 8.95, 10.07], [3.82, 1.06, 10.12], [1.88, 10.99, 10.07], [1.93, 7.07, 10.12], [3.88, 4.97, 10.07], [2.88, 0.0, 11.75], [2.88, 6.01, 11.75], [0.96, 3.01, 11.75], [4.79, 9.02, 11.75], [2.88, 3.01, 11.75], [2.88, 9.02, 11.75], [0.96, 1.05, 11.75], [4.79, 10.98, 11.75], [4.79, 7.07, 11.75], [0.96, 4.96, 11.75], [5.75, 0.0, 13.41], [5.75, 6.01, 13.41], [3.84, 3.01, 13.41], [1.92, 9.02, 13.41], [5.75, 3.01, 13.41], [5.75, 9.02, 13.41], [3.84, 1.05, 13.41], [1.92, 10.98, 13.41], [1.92, 7.07, 13.41], [3.84, 4.96, 13.41], [2.88, 0.0, 15.07], [2.88, 6.01, 15.07], [0.96, 3.01, 15.07], [4.79, 9.02, 15.07], [2.88, 3.01, 15.07], [2.88, 9.02, 15.07], [0.96, 1.05, 15.07], [4.79, 10.98, 15.07], [4.79, 7.07, 15.07], [0.96, 4.96, 15.07], [5.75, 0.0, 16.73], [5.75, 6.01, 16.73], [3.84, 3.01, 16.73], [1.92, 9.02, 16.73], [5.75, 3.01, 16.73], [5.75, 9.02, 16.73], [3.84, 1.05, 16.73], [1.92, 10.98, 16.73], [1.92, 7.07, 16.73], [3.84, 4.96, 16.73], [2.88, 0.0, 18.4], [2.88, 6.01, 18.4], [0.96, 3.01, 18.4], [4.79, 9.02, 18.4], [2.88, 3.01, 18.4], [2.88, 9.02, 18.4], [0.96, 1.05, 18.4], [4.79, 10.98, 18.4], [4.79, 7.07, 18.4], [0.96, 4.96, 18.4], [5.74, 11.94, 20.12], [0.02, 5.96, 20.09], [3.88, 3.03, 19.97], [1.93, 9.04, 20.04], [0.01, 3.1, 20.02], [5.74, 9.07, 20.05], [3.91, 1.07, 19.96], [1.93, 10.97, 20.1], [1.89, 7.06, 20.1], [3.83, 5.01, 20.09], [2.84, 0.36, 21.7], [2.89, 6.02, 21.82], [0.98, 2.94, 21.64], [4.86, 8.89, 21.67], [2.91, 2.89, 21.56], [3.0, 8.89, 21.62], [0.95, 1.03, 21.61], [4.49, 11.18, 21.91], [4.91, 6.99, 21.92], [1.02, 4.92, 21.77], [4.92, 10.96, 23.95], [5.72, 5.68, 23.51], [3.92, 3.03, 23.19], [2.06, 8.87, 23.24], [5.76, 2.87, 23.23], [0.36, 9.48, 22.91], [3.05, 1.55, 23.82], [3.01, 10.06, 24.25], [2.03, 7.05, 23.58], [3.75, 4.84, 23.39], [4.51, 4.42, 48.5], [3.41, 2.41, 49.3], [2.08, 2.41, 47.01], [0.45, 4.42, 46.77], [4.89, 4.42, 44.7], [3.51, 2.42, 44.78], [2.05, 2.41, 42.63], [0.44, 4.42, 42.63], [4.91, 4.44, 40.52], [3.55, 2.43, 40.52], [2.05, 2.41, 38.41], [0.44, 4.42, 38.41], [4.91, 4.44, 36.3], [3.55, 2.43, 36.3], [2.05, 2.41, 34.19], [0.44, 4.42, 34.19], [4.91, 4.44, 32.08], [3.55, 2.43, 32.08], [2.16, 2.47, 29.85], [0.4, 4.38, 29.94], [4.88, 4.32, 27.8], [3.34, 2.44, 27.5], [1.4, 2.26, 24.92], [0.67, 4.58, 25.81], [4.51, 8.43, 48.5], [3.41, 6.42, 49.3], [2.08, 6.42, 47.01], [0.45, 8.43, 46.77], [4.89, 8.43, 44.7], [3.51, 6.43, 44.78], [2.05, 6.42, 42.63], [0.44, 8.43, 42.63], [4.91, 8.45, 40.52], [3.55, 6.44, 40.52], [2.05, 6.42, 38.41], [0.44, 8.43, 38.41], [4.91, 8.45, 36.3], [3.55, 6.44, 36.3], [2.05, 6.42, 34.19], [0.44, 8.43, 34.19], [4.91, 8.45, 32.08], [3.55, 6.44, 32.08], [2.07, 6.35, 29.94], [0.54, 8.41, 30.11], [5.06, 8.43, 28.06], [3.68, 6.45, 27.88], [2.16, 6.68, 25.82], [0.19, 8.4, 25.83], [4.51, 0.41, 48.5], [3.41, 10.43, 49.3], [2.08, 10.43, 47.01], [0.45, 0.41, 46.77], [4.89, 0.41, 44.7], [3.51, 10.44, 44.78], [2.05, 10.43, 42.63], [0.44, 0.41, 42.63], [4.91, 0.43, 40.52], [3.55, 10.45, 40.52], [2.05, 10.43, 38.41], [0.44, 0.41, 38.41], [4.91, 0.43, 36.3], [3.55, 10.45, 36.3], [2.05, 10.43, 34.19], [0.44, 0.41, 34.19], [4.91, 0.43, 32.08], [3.55, 10.45, 32.08], [1.99, 10.51, 30.04], [0.43, 0.52, 29.98], [4.75, 0.54, 27.97], [3.63, 10.41, 28.06], [1.99, 10.26, 26.13], [0.31, 0.18, 25.88]], "largest_force_eV_per_A": 0.02}, "notes_on_the_results": {"warnings": ["In r²SCAN's narrower gaps the two crystals' bands overlap, so charge that passes between them may make the offsets too small.", "The joined cell has rearranged, moving an atom of O in InGaO₃ by 1.7 Å, and another search could end elsewhere."]}, "run_times": ["structure search with the learned potential PET-MAD and D3 (182 atoms): 559 s on 16 vCPUs (AMD EPYC).", "r²SCAN+rVV10 potentials and edges of a bulk crystal in our DFT code, 2 runs (4 to 10 atoms): 6 s each on 16 vCPUs (AMD EPYC).", "HSE06 band edges of a bulk crystal in our DFT code, 2 runs (4 to 10 atoms): 7 to 8 s each on 16 vCPUs (AMD EPYC).", "r²SCAN+rVV10 relaxation of a slab in our DFT code, 5 runs (72 to 182 atoms): 131 to 1,385 s each on 16 vCPUs (AMD EPYC, Intel Xeon).", "r²SCAN+rVV10 single point of a slab in our DFT code, 5 runs (72 to 182 atoms): 44 to 261 s each on 16 vCPUs (AMD EPYC, Intel Xeon)."]}